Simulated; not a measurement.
{"series": "Wet etching by water, helped by H₃PO₄, with 3 further water molecules: Si–NHSiH₃, with NH₂ or SiH₃ on the centre", "what_changes": "the number of SiH₃ groups on the centre", "about": "These values are gathered from the members' own records, and the series may have further members that aren't given here. A pair of members is compared in the methods that have both. The methods disagree on it if two put it in opposite orders, each by more than any stated margin, and it's otherwise too close to tell if one is within that margin. Signs are counted likewise. A percentage is null where the mean size is within the margin. Agreement between methods doesn't show that they're right.", "quantities": [{"quantity": "the free-energy barrier at 25 °C, in kJ/mol, as the largest rise from the separate reactants, their complex or an intermediate", "methods_and_checks": ["Each cluster is a free molecule, whose name gives the bond that breaks after a dash, or as atoms 1 and 2 of its SMILES, and one step's rate isn't a film's etch rate. The functionals' values are def2-TZVPD single points by PySCF 2.15.1, in SMD water unless another continuum is named, on B3LYP-D4's structures, which a learned potential proposed, and with B3LYP-D4's vibrations. Any CCSD(T) is Psi4 1.11's DLPNO, with MP2's correction to the basis limit and ωB97M-V's solvation. The separate reactants are the cluster alone, and the etchant with its waters, each at 1 mol/L but for water, which is pure. Every method's barrier is along the path whose top is the lowest found by ωB97M-V, though it may start from a minimum beside that path, and every method's highest free energy is on that same path, which needn't be the lowest by the other methods. These calculations missed their check against measurements. ωB97M-V's barriers are 13 kJ/mol (17%) off on average for molecules in water, and order 49 of 53 clearly different pairs rightly, but its differences are about as far off as the measured ones are large. Against films' etch rates it's 27 kJ/mol (30%) off for Si, Ge and their compounds, and 44 (54%) too low for metals' oxides. It orders only 24 of 35 clear pairs of films rightly, and wrongly makes nitride faster than silica in dilute HF, and Ge slower than Si in H₂O₂.", "Water's own path also runs in such a bath, so a barrier above water's doesn't mean that this etchant slows the step."]}, {"quantity": "the path's highest free energy above the separate reactants at 25 °C, in kJ/mol", "methods_and_checks": ["Each cluster is a free molecule, whose name gives the bond that breaks after a dash, or as atoms 1 and 2 of its SMILES, and one step's rate isn't a film's etch rate. The functionals' values are def2-TZVPD single points by PySCF 2.15.1, in SMD water unless another continuum is named, on B3LYP-D4's structures, which a learned potential proposed, and with B3LYP-D4's vibrations. Any CCSD(T) is Psi4 1.11's DLPNO, with MP2's correction to the basis limit and ωB97M-V's solvation. The separate reactants are the cluster alone, and the etchant with its waters, each at 1 mol/L but for water, which is pure. Every method's barrier is along the path whose top is the lowest found by ωB97M-V, though it may start from a minimum beside that path, and every method's highest free energy is on that same path, which needn't be the lowest by the other methods. These calculations missed their check against measurements. ωB97M-V's barriers are 13 kJ/mol (17%) off on average for molecules in water, and order 49 of 53 clearly different pairs rightly, but its differences are about as far off as the measured ones are large. Against films' etch rates it's 27 kJ/mol (30%) off for Si, Ge and their compounds, and 44 (54%) too low for metals' oxides. It orders only 24 of 35 clear pairs of films rightly, and wrongly makes nitride faster than silica in dilute HF, and Ge slower than Si in H₂O₂.", "Water's own path also runs in such a bath, so a barrier above water's doesn't mean that this etchant slows the step."], "members": [{"member": "Si(NH₂)₃–NHSiH₃", "ωB97M-V": 5.1, "PBE0-D3(BJ)": 2.6, "r²SCAN-D4": 1.7, "LC-ωPBE-D3(BJ)": -1.5, "ωB97M-V in C-PCM": 17.1}, {"member": "Si(SiH₃)(NH₂)₂–NHSiH₃", "ωB97M-V": 24.7, "PBE0-D3(BJ)": 25.9, "r²SCAN-D4": 24.6, "LC-ωPBE-D3(BJ)": 21.9, "ωB97M-V in C-PCM": 37.6}, {"member": "Si(SiH₃)₂(NH₂)–NHSiH₃", "ωB97M-V": 18.8, "PBE0-D3(BJ)": 16.5, "r²SCAN-D4": 16.6, "LC-ωPBE-D3(BJ)": 13.6, "ωB97M-V in C-PCM": 30.8}, {"member": "Si(SiH₃)₃–NHSiH₃", "ωB97M-V": 39.5, "PBE0-D3(BJ)": 44.8, "r²SCAN-D4": 43.7, "LC-ωPBE-D3(BJ)": 36.5, "ωB97M-V in C-PCM": 42.1}], "agreement": {"margin": 4.0, "all methods": {"on_each_member's_sign": {"agree": 3, "disagree": 0, "too_close_to_tell": 1}, "on_each_pair's_order": {"agree": 6, "disagree": 0}}, "PBE0-D3(BJ) against ωB97M-V": {"on_each_member's_sign": {"agree": 3, "disagree": 0, "too_close_to_tell": 1}, "on_each_pair's_order": {"agree": 6, "disagree": 0}, "mean_difference": 0.425, "mean_absolute_difference_as_percent_of_the_mean_size": 12.8, "mean_absolute_difference_in_changes_between_members_as_percent_of_their_mean_size": 24.7}, "r²SCAN-D4 against ωB97M-V": {"on_each_member's_sign": {"agree": 3, "disagree": 0, "too_close_to_tell": 1}, "on_each_pair's_order": {"agree": 6, "disagree": 0}, "mean_difference": -0.375, "mean_absolute_difference_as_percent_of_the_mean_size": 11.2, "mean_absolute_difference_in_changes_between_members_as_percent_of_their_mean_size": 22.8}, "LC-ωPBE-D3(BJ) against ωB97M-V": {"on_each_member's_sign": {"agree": 3, "disagree": 0, "too_close_to_tell": 1}, "on_each_pair's_order": {"agree": 6, "disagree": 0}, "mean_difference": -4.4, "mean_absolute_difference_as_percent_of_the_mean_size": 20.0, "mean_absolute_difference_in_changes_between_members_as_percent_of_their_mean_size": 12.5}, "ωB97M-V in C-PCM against ωB97M-V": {"on_each_member's_sign": {"agree": 4, "disagree": 0}, "on_each_pair's_order": {"agree": 6, "disagree": 0}, "mean_difference": 9.88, "mean_absolute_difference_as_percent_of_the_mean_size": 44.8, "mean_absolute_difference_in_changes_between_members_as_percent_of_their_mean_size": 28.3}}}]}